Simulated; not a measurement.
{"material": "amorphous Sb₁₆Se₇₀.₆Te₁₃.₄", "family": "chalcogenide glasses", "design": {"Ge": 0, "As": 0, "Sb": 16, "Si": 0, "Ga": 0, "chalcogens": {"Se": 84, "Te": 16}}, "nominal_atomic_percent": {"Sb": 16, "Se": 70.56, "Te": 13.44}, "method": "One small cell of this glass. Two learned potentials were used, both NEPs fitted to r²SCAN-D3. The second is the first, fitted further with 1,739 structures of Sb with S, Se or Te. The second quenched this cell from the melt, at the density of its own larger glasses. The first's quench, which is also among the runs, only gave the glass's own record its density. r²SCAN-D3 in the DFT code relaxed the atoms without spin, with the volume held, and HSE06 was run on the result. A gap lies between a cell's highest filled and lowest empty levels at Γ. The gap without tail states leaves about four orbitals per hundred atoms out of each band. The formation energy is from the elements' crystals, with no correction. The quench is many orders of magnitude faster than any real melt's, and the glass has no hydrogen or pores, so a deposited film may be denser or lighter. This composition may crystallise or unmix when it is really melted. The potentials' structures are approximate, which can leave the gaps a little too narrow, and the second's haven't been compared with measurements. No glass with Sb and without Ge was compared with measurements.", "check_against_measurements": "None of these values has been checked against measurements.", "atoms_in_the_cell": {"Sb": 14, "Se": 57, "Te": 10}, "shows_crystalline_order": false, "formation_energy_ev_per_atom": -0.027, "r2scan_gap_ev": null, "r2scan_gap_without_tail_states_ev": 1.465, "hse06_gap_ev": null, "hse06_gap_without_tail_states_ev": 1.934, "relaxation": {"converged": true, "largest_force_left_ev_per_angstrom": 0.026}, "structure_from_the_learned_potential": {"cubic_cell_side_angstrom": 13.785, "positions_angstrom": {"Sb": [[11.577, 13.757, 1.396], [2.158, 0.381, 4.699], [0.244, 8.566, 4.105], [3.4, 7.909, 1.651], [12.397, 12.004, 4.918], [3.228, 11.913, 1.446], [4.973, 10.863, 5.541], [6.576, 1.51, 8.603], [8.57, 11.119, 4.523], [8.005, 0.988, 13.638], [8.614, 7.051, 3.875], [13.566, 1.115, 7.255], [2.842, 2.678, 8.774], [8.737, 5.634, 10.045]], "Se": [[10.897, 4.272, 7.503], [10.095, 12.837, 5.725], [12.057, 7.918, 0.964], [4.565, 4.709, 1.315], [0.889, 5.263, 10.684], [4.315, 8.092, 12.68], [8.968, 13.775, 2.033], [12.383, 11.843, 8.786], [0.605, 13.064, 0.36], [9.199, 3.303, 3.903], [3.785, 10.324, 7.823], [7.474, 4.01, 2.43], [1.805, 9.817, 0.912], [1.801, 12.42, 10.571], [1.166, 3.285, 6.868], [3.61, 7.994, 7.481], [5.187, 11.406, 12.289], [12.047, 4.117, 12.173], [11.818, 11.404, 2.466], [8.441, 3.556, 0.352], [4.946, 3.094, 7.348], [10.118, 6.779, 0.242], [12.269, 6.524, 4.412], [12.358, 9.558, 13.115], [1.389, 6.419, 0.758], [6.465, 2.661, 10.997], [10.078, 2.08, 7.963], [7.979, 1.973, 5.392], [8.924, 5.588, 7.438], [7.262, 10.816, 6.737], [5.498, 0.967, 0.626], [9.995, 7.88, 10.53], [1.852, 13.379, 7.285], [10.039, 8.977, 4.885], [4.929, 13.534, 5.831], [10.27, 10.686, 13.254], [4.994, 13.27, 9.147], [2.657, 4.641, 13.723], [10.247, 2.695, 11.6], [2.105, 11.73, 3.828], [10.903, 12.877, 12.759], [5.543, 10.556, 2.065], [11.804, 3.611, 2.007], [6.114, 7.819, 4.3], [11.145, 1.319, 9.935], [9.953, 9.151, 8.557], [0.016, 10.92, 10.466], [0.094, 9.128, 6.675], [13.163, 3.006, 0.121], [10.229, 11.277, 9.537], [3.035, 5.119, 9.758], [13.15, 0.755, 4.573], [6.835, 11.138, 0.158], [0.183, 7.395, 10.029], [2.257, 1.857, 2.27], [2.501, 7.398, 4.24], [6.361, 6.648, 9.917]], "Te": [[4.448, 1.779, 12.241], [5.819, 6.96, 6.716], [3.638, 3.59, 3.423], [6.526, 0.448, 3.943], [8.21, 8.097, 1.268], [6.828, 12.114, 10.464], [13.395, 4.358, 3.863], [0.879, 0.568, 12.064], [5.818, 6.172, 12.416], [13.087, 6.934, 7.641]]}}, "structure_relaxed_by_dft": {"cubic_cell_side_angstrom": 13.785, "positions_angstrom": {"Sb": [[11.478, 13.766, 1.339], [2.807, 0.104, 5.223], [0.086, 8.61, 3.713], [3.097, 8.539, 0.825], [12.553, 12.008, 4.718], [3.02, 12.306, 1.42], [5.337, 10.664, 5.897], [6.428, 1.848, 9.658], [8.848, 10.854, 4.894], [7.628, 1.365, 13.779], [9.413, 6.95, 4.407], [13.497, 0.93, 7.009], [2.655, 2.316, 8.904], [7.889, 5.636, 9.85]], "Se": [[10.838, 4.475, 7.668], [10.318, 12.804, 5.75], [12.417, 8.141, 0.501], [5.192, 5.015, 2.199], [0.301, 4.852, 10.342], [3.281, 8.922, 11.337], [8.274, 13.502, 1.914], [12.926, 10.65, 8.856], [0.34, 0.203, 0.716], [9.395, 2.301, 4.393], [3.992, 9.539, 7.822], [8.221, 3.894, 3.069], [1.421, 10.474, 0.553], [1.657, 12.724, 10.92], [1.224, 3.065, 6.857], [3.524, 7.682, 6.406], [5.87, 12.239, 12.868], [11.036, 4.191, 12.024], [11.671, 11.428, 2.349], [8.852, 3.526, 0.858], [4.928, 2.888, 7.79], [10.742, 6.492, 0.668], [12.553, 6.392, 3.962], [11.606, 9.361, 12.485], [1.97, 7.361, 12.477], [6.012, 3.649, 11.565], [10.27, 2.157, 7.706], [7.55, 1.501, 5.495], [8.709, 5.414, 7.353], [7.576, 10.852, 7.147], [5.307, 1.653, 1.105], [9.636, 7.251, 10.847], [1.543, 12.9, 7.246], [10.603, 9.015, 5.49], [5.019, 13.195, 6.496], [9.84, 10.65, 13.362], [4.72, 0.219, 10.628], [3.876, 5.25, 0.37], [10.202, 2.073, 11.442], [2.372, 11.696, 3.891], [10.531, 12.832, 12.848], [4.987, 10.704, 2.24], [12.223, 3.327, 1.881], [6.865, 7.81, 4.461], [11.463, 1.355, 9.577], [9.95, 8.512, 8.822], [0.479, 10.697, 10.791], [0.647, 8.767, 6.302], [12.905, 3.875, 13.407], [10.596, 10.651, 9.41], [2.657, 4.537, 10.313], [13.278, 0.747, 4.416], [6.522, 10.41, 0.43], [13.703, 6.989, 9.527], [2.33, 2.371, 2.349], [2.304, 7.481, 3.053], [6.114, 7.366, 9.115]], "Te": [[4.001, 2.777, 13.008], [5.674, 6.264, 6.15], [3.706, 3.775, 3.966], [6.556, 13.468, 3.846], [8.781, 7.649, 1.728], [5.591, 11.3, 10.454], [0.453, 4.351, 2.965], [0.339, 0.807, 12.049], [5.868, 8.475, 11.468], [13.265, 6.57, 6.951]]}}, "notes_on_the_results": {"why_null": "Values of r2scan_gap_ev and hse06_gap_ev that aren't known to be sound are left out."}, "run_times": ["the first learned potential's quench at 0.5 K/ps in LAMMPS, 4 melts to a run, 4 runs (400 to 401 atoms): 8,951 to 9,447 s each on 4 vCPUs (AMD EPYC).", "the second learned potential's quench at 0.5 K/ps in LAMMPS, 16 melts to a run: 5,784 s on 16 vCPUs (AMD EPYC).", "the second learned potential's quench of small cells in LAMMPS, 6 cells to a run: 96 s on 8 vCPUs (Intel Xeon).", "r²SCAN-D3 relaxation of the atoms in the DFT code, 6 cells to a run: 1,177 s on 16 vCPUs (Intel Xeon).", "HSE06 single point, 6 cells to a run: 237 s on 16 vCPUs (Intel Xeon).", "r²SCAN-D3 single point, 6 cells to a run: 38 s on 16 vCPUs (AMD EPYC)."]}